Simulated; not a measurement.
{"formula": "Gd6PoO12", "space_group": "R-3", "property": "band gap", "method": {"name": "HSE06, without phonons or spin–orbit coupling, but for the values that name the coupling", "program": "dft", "known_error": "In our tests on 150 semiconductors to which it gave 1 to 4 eV, HSE06 missed the measured gap by 0.3 eV on average, and was up to about 1 eV too narrow in ionic ones."}, "notes": ["HSE06's band edges were sought on its k-mesh, at points where the ground state's bands lie at or near their edges, and where its own levels pointed to a narrower gap. So a place that symmetry doesn't fix is usually taken from those bands, and is only rough.", "That is with the moments along c, and is only an estimate, since a magnet's band edges may be other states in the two methods.", "Coordinates of k are in the reciprocal axes of the conventional cell.", "The remaining notes are on the crystal's structure and ground state.", "Nearly all the compounds of Po from which the hull is built are copies of like elements' compounds, so a missing competing phase is likelier than usual.", "r²SCAN can choose the wrong magnetic order, or give one to a crystal that really has none."], "values": {"band_gap_eV": 2.58, "gap_type": "indirect", "valence_top_at": "near k = (0.44, −0.33, 0.29)", "conduction_bottom_at": "Γ", "least_direct_gap_eV": 2.73, "least_direct_gap_at": "near k = (0, 0, 0.09)", "band_gap_with_spin_orbit_eV": 2.59}, "structure": {"cell": {"a": 10.019, "c": 9.541}, "sites": [["Gd", "18f", 0.041, 0.2528, 0.6432], ["Po", "3a", 0, 0, 0], ["O", "18f", 0.0325, 0.2232, 0.4007], ["O", "18f", 0.042, 0.1927, 0.8877]], "relaxed_in": "r²SCAN", "starting_structure": "a guess, made by putting other elements into another crystal's structure, with its cell estimated from like compounds, by learned potentials and a fit to DFT's volumes"}, "ground_state": {"method": "r²SCAN", "program": "dft", "energy_above_hull_meV_per_atom": 0, "band_gap_eV": 1.53, "band_gap_with_spin_orbit_eV": 1.54, "magnetic_order": "antiferromagnetic"}, "notes_on_the_results": {"notes": ["The gap with spin–orbit coupling is HSE06's, plus the 0.01 eV that the coupling adds to the gap in r²SCAN on this structure."]}, "run_times": {"this_property": ["HSE06 single point with band energies (19 atoms, 28 k-points, bands at 5 k-points, spin-polarised): 3.0 min on 16 vCPUs (Intel Xeon)."]}}